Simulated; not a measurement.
{"material": "P-3m1 Ni₂In₃(0001) on Pnma MoO₃(100)", "family": "metals on semiconductors and insulators", "design": {"substrate": "MoO3", "film": "Ni2In3", "fit": 1}, "method": "One abrupt interface between two stoichiometric slabs in vacuum, at 0 K, with the film strained to the substrate. Indices are on the axes of each space group's standard setting. Each crystal was relaxed beforehand in r²SCAN+rVV10 in VASP. The learned potential PET-MAD ranked its faces and endings, and with D3 chose the arrangement, and but for magnetic metals and some other magnets set the film's thinning and inner displacements and each slab's far face, which DFT holds as they are. r²SCAN+rVV10 in our DFT code (PAW, 480 eV, dipole correction) relaxed up to 6 Å on each side of the interface, and the same atoms of each slab alone, for up to three pairs of endings. The values are those of the pair with the highest work of separation less the cost of its two cuts, which is the potential's less what the bare slabs gain in DFT. Band edges are those of the unstrained bulk crystals in HSE06, plus any spin–orbit shift from r²SCAN in VASP, lined up by the atoms' potentials in each slab's middle, and followed to the interface along any field there.", "check_against_measurements": {"summary": "The barriers were compared with published measurements on 249 pairs, whatever face was measured and with a pair's two barriers related by its measured gap, and were 0.45 eV off for electrons and 0.53 for holes (root mean square), with the largest misses on wide gaps. Their differences between two substrates under one metal beat predicting none, though for electrons only narrowly without the gaps of over 5 eV, but those between two metals on one substrate didn't: they were 0.44 eV off against 0.38, though 70% of those measured at 0.2 eV or more had the right sign. The works were compared with those of 62 pairs, mostly from liquid drops on ceramics or glass and then raised by 28% (the median by which the solid metals' calculated surface energies exceed their liquids' measured surface tensions), and were 0.76 J/m² too high on average, most of all on nitrides, SiC and diamond, and their differences were worse than predicting none (1.04 against 0.54 J/m²). The dipole is unchecked. Where two metals' barriers were calculated to differ by 0.65 eV or more, the measured difference was typically a third of that, so a ranking of metals is the calculation's, and may not hold in real contacts. The 25 electron barriers that were calculated at 0.6 eV or less, with 1.5 eV or more for holes, were 0.5 eV too low on average. About a fifth of the library was added after this comparison: most of its magnets, ordered alloys and semimetals, every crystal of over 24 atoms, and those with Pr, Nd or a noble gas. Eleven electron barriers with those metals, seven of them Cr's, were then 0.77 eV off, or 0.43 without Cr on BN, which was 2.2 eV too low. Three more were stopped unfinished.", "properties": {"electron barrier": {"bar": "missed, with an error in a change of substrate of 0.63 eV, against a bar of 0.40 and 1.31 for predicting no change", "least_change_taken_as_resolved": "0.65 eV"}, "hole barrier": {"bar": "missed, with an error in a change of substrate of 0.80 eV, against a bar of 0.40 and 1.71 for predicting no change", "least_change_taken_as_resolved": "0.8 eV"}}, "failed": {"a barrier's change between two metals on one substrate": "an error of 0.44 eV, against a bar of 0.40 and 0.38 for predicting no change", "work of separation": "an error in a change of 1.04 J/m², against a bar of 0.45 and 0.54 for predicting no change"}}, "known_limit": "Against measurements of liquid metals on crystals with a gap, this method's works of separation did worse than predicting no change. They are those of ideal, clean faces, and can be many times the measured ones, above all on diamond, SiC and nitrides.", "warnings": ["Nothing tests how far the two crystals would react in time, or whether this interface could be grown. Other faces, endings or oxygen contents can give very different values."], "caution": "Some of these results are doubtful; see the notes after them.", "substrate": {"formula": "MoO3", "space_group": "Pnma", "lattice_lengths_A": [13.616, 3.687, 3.901], "face": "(100)", "cells_in_the_ending": 1, "outer_planes_before_relaxing": "O, MoO at 1.8 Å, O at 2.2 Å", "on_the_relaxed_bare_face": "each element's outermost atom lies at a depth of 0.0 Å for O and 1.7 Å for Mo", "hse06_gap_eV": 3.2, "r2scan_rvv10_gap_without_spin_orbit_coupling_eV": 2.25, "spin_orbit_coupling_included": true, "bare_ionisation_energy_eV": 9.57, "bare_electron_affinity_eV": 6.37}, "film": {"formula": "Ni2In3", "space_group": "P-3m1", "lattice_lengths_A": [4.377, 4.377, 5.264], "face": "(0001)", "cells_in_the_ending": 1, "outer_planes_before_relaxing": "In, Ni at 1.1 Å, In at 1.9 Å, Ni at 2.6 Å", "on_the_relaxed_bare_face": "each element's outermost atom lies at a depth of 0.0 Å for In and 1.1 Å for Ni", "note": "The lattice lengths are the unstrained crystal's, and the bare levels the strained film's.", "bare_work_function_eV": 4.36}, "fit": "5 cells of Ni₂In₃(0001) on 6 of MoO₃(100), with [1-100] along [001], in 86.3 Å² and 219 atoms; the film is strained by +2.9% and +1.1% in the plane and −0.7% along its normal", "values": {"electron_barrier_eV": 0.24, "hole_barrier_eV": 2.97, "work_of_separation_J_per_m2": 1.04, "shortest_distance_across_A": 1.97, "interface_dipole_eV": -2.25}, "standard_errors": {"electron_barrier_eV": 0.2, "hole_barrier_eV": 0.2, "interface_dipole_eV": 0.2}, "definitions": {"electron_barrier_eV": "The substrate's conduction edge less the Fermi level.", "hole_barrier_eV": "The Fermi level less the substrate's valence edge.", "work_of_separation_J_per_m2": "The energy to part the interface into two relaxed slabs, with the film still strained.", "shortest_distance_across_A": "The shortest distance between an atom of the substrate and one of the film.", "interface_dipole_eV": "How far joining raises the film's levels against the substrate's, from where a common vacuum level puts them.", "standard_errors": "Rough allowances for tied endings, a field in a slab, charge in r²SCAN's bands or a semimetal's gap on the k-mesh. They aren't statistical, and leave out the method's own error."}, "search": ["the learned potential PET-MAD, with D3's dispersion, relaxed 32 placings, and has a work of separation of 1.04 J/m² for this one", "MoO₃ ends, before relaxing and in one cell of its face, in O, MoO at 1.8 Å, O at 2.2 Å", "Ni₂In₃ ends, before relaxing and in one cell of its face, in In, Ni at 1.1 Å, In at 1.9 Å, Ni at 2.6 Å"], "other_endings": [], "bonding": "shortest distance across 1.97 Å (Ni–O, the film's atom first); contacts within 1.17 times their covalent radii and 0.7 Å of both atoms' shortest: Ni–O 4.6 per nm² at 1.97–2.04 Å, In–O 12.7 per nm² at 2.12–2.42 Å", "structure": {"cell_A": [[0.0, 7.803, 0.0], [-11.061, -3.901, 0.0], [0.0, 0.0, 48.0]], "symbols": "O Mo O O O O Mo O O Mo O O O O Mo O O Mo O O O O Mo O O Mo O O O O Mo O O Mo O O O O Mo O O Mo O O O O Mo O O Mo O O O O Mo O O Mo O O O O Mo O O Mo O O O O Mo O O Mo O O O O Mo O O Mo O O O O Mo O O Mo O O O O Mo O O Mo O O O O Mo O O Mo O O O O Mo O O Mo O O O O Mo O O Mo O O O O Mo O O Mo O O O O Mo O O Mo O O O O Mo O In Ni In Ni In In Ni In Ni In In Ni In Ni In In Ni In Ni In In Ni In Ni In In Ni In Ni In In Ni In Ni In In Ni In Ni In In Ni In Ni In In Ni In Ni In In Ni In Ni In In Ni In Ni In In Ni In Ni In In Ni In Ni In In Ni In Ni In", "substrate_atoms": 144, "positions_from_the_learned_potential_A": [[-6.45, 0.11, 6.65], [-6.45, 0.28, 8.31], [-6.46, 2.02, 8.53], [-4.61, -0.02, 8.85], [-6.46, 3.9, 10.69], [-4.61, 1.88, 10.99], [-4.61, 3.61, 11.21], [-4.61, 3.77, 12.88], [-6.45, 1.82, 13.47], [-6.45, 1.65, 15.14], [-6.45, 3.82, 15.36], [-4.61, 1.95, 15.67], [-6.45, 1.95, 17.49], [-4.61, 0.08, 17.8], [-4.61, 2.25, 18.02], [-4.61, 2.08, 19.69], [-6.45, 0.13, 20.28], [-6.44, 0.28, 21.93], [-6.42, 2.04, 22.17], [-4.63, 0.08, 22.69], [-6.52, 3.85, 24.32], [-4.47, 1.93, 25.16], [-4.64, 3.94, 24.8], [-5.13, 4.05, 26.66], [-6.45, 4.01, 6.65], [-6.45, 4.18, 8.31], [-6.46, -1.89, 8.53], [-4.61, 3.89, 8.85], [-6.46, 0.0, 10.69], [-4.61, 5.78, 10.99], [-4.61, -0.29, 11.21], [-4.61, -0.13, 12.88], [-6.45, -2.08, 13.47], [-6.45, -2.25, 15.14], [-6.45, -0.08, 15.36], [-4.61, 5.85, 15.67], [-6.45, -1.95, 17.49], [-4.61, 3.98, 17.8], [-4.61, 6.15, 18.02], [-4.61, 5.99, 19.69], [-6.45, 4.04, 20.28], [-6.44, 4.18, 21.94], [-6.41, -1.86, 22.2], [-4.58, 3.9, 22.66], [-6.44, -0.01, 24.79], [-4.65, 5.82, 24.72], [-4.56, -0.08, 24.81], [-4.15, -0.24, 26.68], [-2.77, 0.11, 6.65], [-2.77, 0.28, 8.31], [-2.77, 2.02, 8.53], [-0.93, -0.02, 8.85], [-2.77, 3.9, 10.69], [-0.93, 1.88, 10.99], [-0.92, 3.61, 11.21], [-0.92, 3.77, 12.88], [-2.77, 1.82, 13.47], [-2.77, 1.65, 15.14], [-2.77, 3.82, 15.36], [-0.92, 1.95, 15.67], [-2.77, 1.95, 17.49], [-0.92, 0.08, 17.8], [-0.92, 2.25, 18.02], [-0.92, 2.08, 19.69], [-2.77, 0.13, 20.28], [-2.77, 0.28, 21.94], [-2.76, 2.04, 22.19], [-0.93, 0.01, 22.49], [-2.77, 3.92, 24.71], [-0.88, 1.96, 24.5], [-0.9, 3.81, 24.77], [-0.67, 3.54, 26.61], [-2.77, 4.01, 6.65], [-2.77, 4.18, 8.31], [-2.77, 5.92, 8.53], [-0.93, 3.89, 8.85], [-2.77, 0.0, 10.69], [-0.93, 5.78, 10.99], [-0.92, -0.29, 11.21], [-0.92, -0.13, 12.88], [-2.77, 5.72, 13.47], [-2.77, 5.55, 15.14], [-2.77, -0.08, 15.36], [-0.92, 5.85, 15.67], [-2.77, 5.85, 17.49], [-0.92, 3.98, 17.8], [-0.92, 6.15, 18.02], [-0.92, 5.99, 19.69], [-2.77, 4.04, 20.28], [-2.78, 4.18, 21.93], [-2.83, 5.94, 22.18], [-0.96, 4.01, 22.6], [-2.68, -0.03, 24.35], [-0.93, 5.88, 25.21], [-0.87, 0.09, 24.72], [-0.53, 0.38, 26.49], [-10.14, 4.01, 6.65], [-10.14, 4.18, 8.31], [-10.14, -1.89, 8.53], [-8.3, 3.89, 8.85], [-10.14, 0.0, 10.69], [-8.3, -2.02, 10.99], [-8.3, -0.29, 11.21], [-8.3, -0.13, 12.88], [-10.14, -2.08, 13.47], [-10.14, -2.25, 15.14], [-10.14, -0.08, 15.36], [-8.3, -1.95, 15.67], [-10.14, -1.95, 17.49], [-8.3, 3.98, 17.8], [-8.3, -1.65, 18.02], [-8.3, -1.82, 19.69], [-10.14, 4.04, 20.28], [-10.14, 4.21, 21.93], [-10.14, -1.83, 22.18], [-8.28, 3.94, 22.49], [-10.14, 0.12, 24.3], [-8.32, -1.93, 24.5], [-8.31, -0.07, 24.78], [-8.65, -0.34, 26.6], [-10.14, 0.11, 6.65], [-10.14, 0.28, 8.31], [-10.14, 2.02, 8.53], [-8.3, -0.02, 8.85], [-10.14, 3.9, 10.69], [-8.3, 1.88, 10.99], [-8.3, 3.61, 11.21], [-8.3, 3.77, 12.88], [-10.14, 1.82, 13.47], [-10.14, 1.65, 15.14], [-10.14, 3.82, 15.36], [-8.3, 1.95, 15.67], [-10.14, 1.95, 17.49], [-8.3, 0.08, 17.8], [-8.3, 2.25, 18.02], [-8.3, 2.08, 19.69], [-10.14, 0.13, 20.28], [-10.14, 0.3, 21.94], [-10.12, 2.04, 22.13], [-8.25, 0.1, 22.62], [-10.13, 3.8, 24.14], [-8.27, 1.98, 25.2], [-8.32, 4.0, 24.72], [-8.66, 4.28, 26.49], [-10.15, 3.25, 41.35], [-1.31, 5.87, 40.27], [-10.16, 0.65, 39.59], [-10.16, 3.25, 38.74], [-1.32, 5.85, 37.69], [-10.16, 3.27, 36.17], [-1.32, 5.87, 35.05], [-10.16, 0.66, 34.31], [-10.16, 3.26, 33.58], [-1.32, 5.86, 32.46], [-10.17, 3.29, 31.05], [-1.32, 5.89, 29.82], [-10.17, 0.62, 29.26], [-10.15, 3.12, 28.61], [-1.16, 5.93, 27.29], [-3.52, -0.65, 41.35], [-5.73, -1.94, 40.27], [-3.53, 4.55, 39.59], [-3.53, -0.65, 38.74], [-5.74, -1.95, 37.69], [-3.53, -0.63, 36.17], [-5.74, -1.93, 35.05], [-3.53, 4.57, 34.31], [-3.53, -0.64, 33.58], [-5.74, -1.94, 32.46], [-3.53, -0.62, 30.98], [-5.74, -1.9, 29.85], [-3.54, 4.58, 29.16], [-3.44, -0.75, 28.42], [-5.79, -1.8, 27.29], [-1.31, 3.25, 41.35], [-3.52, 1.96, 40.27], [-1.31, 0.65, 39.59], [-1.32, 3.25, 38.74], [-3.53, 1.95, 37.69], [-1.32, 3.27, 36.17], [-3.53, 1.97, 35.05], [-1.32, 0.66, 34.31], [-1.32, 3.26, 33.58], [-3.53, 1.96, 32.46], [-1.33, 3.28, 30.96], [-3.51, 2.0, 29.77], [-1.32, 0.66, 29.19], [-1.48, 3.16, 28.36], [-3.64, 1.98, 27.18], [-7.94, -0.65, 41.35], [-10.16, -1.94, 40.27], [-7.95, 4.55, 39.59], [-7.95, -0.65, 38.74], [-10.16, -1.95, 37.69], [-7.95, -0.63, 36.17], [-10.16, -1.93, 35.05], [-7.95, 4.57, 34.31], [-7.95, -0.64, 33.58], [-10.16, -1.94, 32.46], [-7.95, -0.62, 30.98], [-10.16, -1.95, 29.8], [-7.94, 4.57, 29.23], [-7.85, -0.68, 28.41], [-10.14, -1.99, 27.28], [-5.73, 3.25, 41.35], [-7.95, 1.96, 40.27], [-5.74, 0.65, 39.59], [-5.74, 3.25, 38.74], [-7.95, 1.95, 37.69], [-5.74, 3.27, 36.17], [-7.95, 1.97, 35.05], [-5.74, 0.66, 34.31], [-5.74, 3.26, 33.58], [-7.95, 1.96, 32.46], [-5.72, 3.29, 30.97], [-7.95, 1.99, 29.82], [-5.73, 0.69, 29.22], [-5.76, 3.17, 28.39], [-8.04, 2.05, 27.28]], "relaxed_positions_A": [[-6.45, 0.11, 6.65], [-6.45, 0.28, 8.31], [-6.46, 2.02, 8.53], [-4.61, -0.02, 8.85], [-6.46, 3.9, 10.69], [-4.61, 1.88, 10.99], [-4.61, 3.61, 11.21], [-4.61, 3.77, 12.88], [-6.45, 1.82, 13.47], [-6.45, 1.65, 15.14], [-6.45, 3.82, 15.36], [-4.61, 1.95, 15.67], [-6.45, 1.95, 17.49], [-4.61, 0.08, 17.8], [-4.61, 2.25, 18.02], [-4.61, 2.08, 19.69], [-6.45, 0.13, 20.28], [-6.45, 0.01, 21.94], [-6.42, 2.09, 22.17], [-4.64, 0.18, 22.71], [-6.5, 3.98, 24.3], [-4.46, 2.1, 25.18], [-4.66, 4.1, 24.82], [-5.14, 4.18, 26.67], [-6.45, 4.01, 6.65], [-6.45, 4.18, 8.31], [-6.46, -1.89, 8.53], [-4.61, 3.89, 8.85], [-6.46, 0.0, 10.69], [-4.61, 5.78, 10.99], [-4.61, -0.29, 11.21], [-4.61, -0.13, 12.88], [-6.45, -2.08, 13.47], [-6.45, -2.25, 15.14], [-6.45, -0.08, 15.36], [-4.61, 5.85, 15.67], [-6.45, -1.95, 17.49], [-4.61, 3.98, 17.8], [-4.61, 6.15, 18.02], [-4.61, 5.99, 19.69], [-6.45, 4.04, 20.28], [-6.44, 3.89, 21.94], [-6.43, -1.79, 22.19], [-4.6, 4.02, 22.69], [-6.45, 0.18, 24.67], [-4.68, 5.99, 24.78], [-4.56, 0.1, 24.84], [-4.07, -0.02, 26.69], [-2.77, 0.11, 6.65], [-2.77, 0.28, 8.31], [-2.77, 2.02, 8.53], [-0.93, -0.02, 8.85], [-2.77, 3.9, 10.69], [-0.93, 1.88, 10.99], [-0.92, 3.61, 11.21], [-0.92, 3.77, 12.88], [-2.77, 1.82, 13.47], [-2.77, 1.65, 15.14], [-2.77, 3.82, 15.36], [-0.92, 1.95, 15.67], [-2.77, 1.95, 17.49], [-0.92, 0.08, 17.8], [-0.92, 2.25, 18.02], [-0.92, 2.08, 19.69], [-2.77, 0.13, 20.28], [-2.78, 0.02, 21.94], [-2.77, 2.11, 22.18], [-0.94, 0.11, 22.52], [-2.77, 4.09, 24.58], [-0.87, 2.12, 24.57], [-0.9, 3.97, 24.79], [-0.68, 3.78, 26.63], [-2.77, 4.01, 6.65], [-2.77, 4.18, 8.31], [-2.77, 5.92, 8.53], [-0.93, 3.89, 8.85], [-2.77, 0.0, 10.69], [-0.93, 5.78, 10.99], [-0.92, -0.29, 11.21], [-0.92, -0.13, 12.88], [-2.77, 5.72, 13.47], [-2.77, 5.55, 15.14], [-2.77, -0.08, 15.36], [-0.92, 5.85, 15.67], [-2.77, 5.85, 17.49], [-0.92, 3.98, 17.8], [-0.92, 6.15, 18.02], [-0.92, 5.99, 19.69], [-2.77, 4.04, 20.28], [-2.77, 3.92, 21.94], [-2.84, 6.01, 22.18], [-0.96, 4.12, 22.6], [-2.71, 0.13, 24.3], [-0.96, 6.03, 25.2], [-0.89, 0.22, 24.72], [-0.56, 0.48, 26.53], [-10.14, 4.01, 6.65], [-10.14, 4.18, 8.31], [-10.14, -1.89, 8.53], [-8.3, 3.89, 8.85], [-10.14, 0.0, 10.69], [-8.3, -2.02, 10.99], [-8.3, -0.29, 11.21], [-8.3, -0.13, 12.88], [-10.14, -2.08, 13.47], [-10.14, -2.25, 15.14], [-10.14, -0.08, 15.36], [-8.3, -1.95, 15.67], [-10.14, -1.95, 17.49], [-8.3, 3.98, 17.8], [-8.3, -1.65, 18.02], [-8.3, -1.82, 19.69], [-10.14, 4.04, 20.28], [-10.14, 4.21, 21.93], [-10.14, -1.79, 22.17], [-8.28, 4.02, 22.53], [-10.15, 0.26, 24.28], [-8.32, -1.79, 24.56], [-8.32, 0.06, 24.79], [-8.66, -0.18, 26.63], [-10.14, 0.11, 6.65], [-10.14, 0.28, 8.31], [-10.14, 2.02, 8.53], [-8.3, -0.02, 8.85], [-10.14, 3.9, 10.69], [-8.3, 1.88, 10.99], [-8.3, 3.61, 11.21], [-8.3, 3.77, 12.88], [-10.14, 1.82, 13.47], [-10.14, 1.65, 15.14], [-10.14, 3.82, 15.36], [-8.3, 1.95, 15.67], [-10.14, 1.95, 17.49], [-8.3, 0.08, 17.8], [-8.3, 2.25, 18.02], [-8.3, 2.08, 19.69], [-10.14, 0.13, 20.28], [-10.14, 0.31, 21.94], [-10.13, 2.1, 22.13], [-8.25, 0.21, 22.62], [-10.13, 3.97, 24.19], [-8.29, 2.12, 25.22], [-8.32, 4.12, 24.72], [-8.63, 4.38, 26.54], [-10.13, 3.39, 41.39], [-1.29, 6.0, 40.3], [-10.14, 0.79, 39.63], [-10.14, 3.38, 38.77], [-1.29, 5.99, 37.73], [-10.14, 3.41, 36.2], [-1.29, 6.01, 35.08], [-10.14, 0.8, 34.35], [-10.14, 3.4, 33.62], [-1.29, 6.0, 32.5], [-10.14, 3.44, 31.1], [-1.31, 6.02, 29.84], [-10.15, 0.75, 29.3], [-10.13, 3.26, 28.68], [-1.12, 6.1, 27.32], [-3.5, -0.51, 41.39], [-5.71, -1.8, 40.3], [-3.5, 4.69, 39.63], [-3.51, -0.52, 38.77], [-5.72, -1.82, 37.73], [-3.51, -0.49, 36.2], [-5.72, -1.8, 35.08], [-3.51, 4.7, 34.35], [-3.51, -0.5, 33.62], [-5.72, -1.81, 32.5], [-3.52, -0.47, 31.0], [-5.73, -1.76, 29.87], [-3.53, 4.71, 29.2], [-3.41, -0.63, 28.45], [-5.74, -1.64, 27.31], [-1.28, 3.39, 41.39], [-3.5, 2.1, 40.3], [-1.29, 0.79, 39.63], [-1.29, 3.38, 38.77], [-3.51, 2.08, 37.73], [-1.29, 3.41, 36.2], [-3.51, 2.11, 35.08], [-1.29, 0.8, 34.35], [-1.29, 3.4, 33.62], [-3.51, 2.1, 32.5], [-1.31, 3.42, 30.98], [-3.48, 2.14, 29.81], [-1.3, 0.8, 29.24], [-1.47, 3.29, 28.38], [-3.6, 2.15, 27.22], [-7.92, -0.51, 41.39], [-10.14, -1.8, 40.3], [-7.93, 4.69, 39.63], [-7.93, -0.52, 38.77], [-10.14, -1.82, 37.73], [-7.93, -0.49, 36.2], [-10.14, -1.8, 35.08], [-7.93, 4.7, 34.35], [-7.93, -0.5, 33.62], [-10.14, -1.81, 32.5], [-7.91, -0.48, 31.0], [-10.14, -1.83, 29.81], [-7.91, 4.71, 29.25], [-7.81, -0.52, 28.42], [-10.13, -1.9, 27.28], [-5.71, 3.39, 41.39], [-7.92, 2.1, 40.3], [-5.72, 0.79, 39.63], [-5.72, 3.38, 38.77], [-7.93, 2.08, 37.73], [-5.72, 3.41, 36.2], [-7.93, 2.11, 35.08], [-5.72, 0.8, 34.35], [-5.72, 3.4, 33.62], [-7.93, 2.1, 32.5], [-5.7, 3.43, 31.0], [-7.92, 2.12, 29.85], [-5.7, 0.84, 29.24], [-5.76, 3.3, 28.42], [-8.06, 2.21, 27.32]], "largest_force_eV_per_A": 0.104}, "notes_on_the_results": {"warnings": ["The Fermi level has reached r²SCAN's own conduction band, whose carriers hold it back, so the barriers are less sure. The edges are read just behind the relaxed atoms."]}, "run_times": ["structure search with the learned potential PET-MAD and D3 (219 atoms): 486 s on 16 vCPUs (AMD EPYC).", "r²SCAN+rVV10 potentials and edges of a bulk crystal in our DFT code (16 atoms): 6 s on 16 vCPUs (AMD EPYC).", "HSE06 band edges of a bulk crystal in our DFT code (16 atoms): 13 s on 16 vCPUs (Intel Xeon).", "r²SCAN+rVV10 relaxation of a slab in our DFT code, 3 runs (75 to 219 atoms): 92 to 1,533 s each on 16 vCPUs (AMD EPYC, Intel Xeon).", "r²SCAN+rVV10 single point of a slab in our DFT code (219 atoms): 752 s on 60 vCPUs (Intel Xeon).", "r²SCAN+rVV10 single point of a slab in our DFT code, 2 runs (75 to 144 atoms): 99 to 136 s each on 16 vCPUs (AMD EPYC)."]}